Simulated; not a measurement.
{"property": "ideal tensile strength", "host": "Ti2N", "host_structure": "anti-rutile-type", "load": "tension along [1 1 0]", "series": ["Ideal strengths of anti-rutile-type Ti2N", "The ideal strength of anti-rutile-type crystals in tension along [1 1 0]"], "definition": "The crystal is stretched along [1 1 0], which is z, with its atoms and the other five stresses relaxed. The x axis is along [0 0 1]. The ideal strength is the first peak of the true stress against the engineering strain, along a path that keeps the cell's periodicity and the symmetry that the load leaves. It is an upper bound for a crystal with no defects, and real ones usually fail far below it.", "method": "r²SCAN, PBEsol and RPBE each relaxed the crystal and followed its own path, in VASP 6.6.1 (a patched build), in a cell of 6 atoms with 1,372 k-points and Methfessel–Paxton smearing of 0.2 eV. All values are from plane waves to 600 eV and the PAW datasets Ti_sv_GW and N_GW_new. Stresses were corrected for the basis's Pulay stress. An optimiser of ours relaxed whatever the load's symmetry leaves free, until what was left should change the stress by about 1% or 0.02 GPa, though a point, even the peak, can be some 6% high where the crystal is about to give way. The highest point was then nudged, within that symmetry, and relaxed again more tightly. A fall of under 2% or 0.12 GPa isn't counted as a peak. The peak is the highest calculated point, so its strain can be off by half a step, and its stress can be about 2% low. The runs had no spin, and at the highest stress a start from parallel moments found no lower state. r²SCAN's path was tested near its highest stress, and further back if it was unstable there. The test took the phonons by finite displacements (Phonopy), at the 4 wavevectors of a supercell of 24 atoms with 128 k-points, and long waves in every direction from the elastic constants under that stress. It misses instabilities at other wavevectors, and any that has healed by that strain. Wavevectors are in the conventional cell's reciprocal vectors. A long wave's stiffness isn't given where a phonon at Γ is imaginary. There is no spin–orbit coupling, zero-point motion or temperature.", "known_errors": "On the cases calculated so far, the main method missed its check against published measurements, most of them taken from abstracts or at second hand: the limit in tension should be at least the strength of the best whiskers, nanowires and sheets, and was 2.4 times that at the median of 31 axes. But it was over 10% below in 5, mostly fcc metals along [1 1 0], whose measurements are themselves doubtful. Over all, the order was right in 84% of the pairs whose measurements differ by over 30%. In a sample of cases, a finer k-mesh with less smearing moved most peaks by under 1%, but several metals' by up to 7%. Where a curve pauses, the mesh can also decide whether that pause counts as the first peak, and so change the value severalfold. Single points in a second code, our DFT code, on the same structures gave most peak stresses within 2%, and all over 1 GPa within 6%. A metal's first slope is less certain than its peak. ", "peak_stress_GPa": {"r2SCAN": 32.5, "PBEsol": 32.9, "RPBE": 27.6}, "agreement": "The methods span 5.3 GPa, or 17% of their mean size.", "strain_at_the_peak_percent": {"r2SCAN": 17.5, "PBEsol": 17.5, "RPBE": 17.5}, "how_the_path_ends": {"r2SCAN, PBEsol and RPBE": "The stress passes through a smooth peak."}, "earlier_instability": "In r²SCAN the path becomes unstable at about 4.7% strain and 14.9 GPa, which is 46% of its highest stress, by a long elastic wave that runs along about (0, -1, 0) in x, y and z and moves the atoms along (0, 0, 1). Beyond that the crystal would leave this path. It may fail there, or turn into a less symmetric form that carries more, which wasn't followed.", "peak_stress_over_modulus_under_this_load_r2SCAN": 0.086, "unstrained_crystal": {"space_group": "P4_2/mnm (136)", "conventional_cell_to_which_the_indices_refer": {"r2SCAN": {"a_ang": 4.935, "c_ang": 3.022}, "PBEsol": {"a_ang": 4.903, "c_ang": 3.003}, "RPBE": {"a_ang": 4.985, "c_ang": 3.052}}, "modulus_under_this_load_from_the_elastic_constants_r2SCAN_GPa": 380, "the_same_from_a_parabola_through_the_path's_first_three_points_r2SCAN_GPa": 380, "structure_r2SCAN": {"cell_ang": [[0.0, 3.489, 3.489], [0.0, -3.489, 3.489], [3.022, 0.0, 0.0]], "atoms_ang": ["Ti 0.000 0.000 2.072", "Ti 0.000 0.000 4.906", "Ti 1.511 -2.072 3.489", "Ti 1.511 2.072 3.489", "N 0.000 0.000 0.000", "N 1.511 0.000 3.489"]}}, "path_r2SCAN": {"columns": ["strain_percent", "stress_GPa", "energy_meV_per_atom", "volume_change_percent", "strain_along_x_percent", "strain_along_y_percent", "the_Ti–N_bond_that_stretches_most_ang"], "rows": ["0.0 | -0.02 | 0.0 | 0.0 | 0.0 | 0.0 | 2.072", "1.0 | 3.65 | 1.4 | 0.6 | -0.2 | -0.2 | 2.093", "2.5 | 8.68 | 8.6 | 1.6 | -0.4 | -0.5 | 2.126", "5.0 | 15.8 | 32.0 | 3.2 | -0.8 | -0.9 | 2.181", "7.5 | 21.5 | 67.3 | 4.9 | -1.1 | -1.3 | 2.241", "10.0 | 25.8 | 111.6 | 6.7 | -1.4 | -1.7 | 2.304", "12.5 | 29.0 | 162.6 | 8.5 | -1.6 | -2.0 | 2.371", "15.0 | 31.2 | 218.3 | 10.3 | -1.9 | -2.3 | 2.441", "17.5 | 32.5 | 276.9 | 12.1 | -2.1 | -2.5 | 2.512", "20.0 | 32.4 | 336.4 | 14.1 | -2.4 | -2.6 | 2.605", "21.2 | 31.9 | 365.8 | 15.2 | -2.5 | -2.5 | 2.658", "22.5 | 31.3 | 394.6 | 16.4 | -2.7 | -2.4 | 2.716"]}, "tests_of_stability_r2SCAN": {"columns": ["strain_percent", "lowest_phonon", "stiffness_of_the_softest_long_wave_GPa"], "rows": ["2.5 | 2.00 THz at Γ | 27.4", "5.0 | 1.61 THz at Γ | -4.3", "10.0 | 1.29i THz at Γ | –", "15.0 | 2.46i THz at Γ | –"]}, "path_PBEsol_strain_percent_and_stress_GPa": "0.0 0.02; 1.0 3.78; 2.5 8.96; 5.0 16.3; 7.5 22.2; 10.0 26.7; 12.5 29.9; 15.0 32.0; 17.5 32.9; 20.0 32.8; 22.5 31.2", "path_RPBE_strain_percent_and_stress_GPa": "0.0 0.01; 1.0 3.25; 2.5 7.68; 5.0 14.0; 7.5 18.9; 10.0 22.6; 12.5 25.3; 15.0 27.0; 17.5 27.6; 20.0 27.2; 22.5 25.8", "at_the_highest_stress_r2SCAN": {"space_group": "Cmmm (65)", "stresses_xx_yy_zz_yz_xz_xy_GPa_tension_positive": [-0.01, 0.0, 32.5, 0.0, 0.0, 0.0], "bonds_in_the_cell_with_their_lengths_unstrained_and_here_ang": ["2 Ti–N: 2.07 to 2.51", "4 Ti–N: 2.07 to 2.17", "2 Ti–N: 2.07 to 2.05", "4 Ti–N: 2.07 to 2.00"], "structure": {"cell_ang": [[0.0, 3.401, 4.1], [0.0, -3.401, 4.1], [2.958, 0.0, 0.0]], "atoms_ang": ["Ti 0.000 0.000 2.512", "Ti 0.000 0.000 5.688", "Ti 1.479 -2.048 4.100", "Ti 1.479 2.048 4.100", "N 0.000 0.000 0.000", "N 1.479 0.000 4.100"]}}, "run_times": ["r²SCAN relaxation of the crystal, in VASP (6 atoms): 435 s on 32 vCPUs (AMD EPYC).", "r²SCAN relaxations along the path, in VASP, 2 runs (6 atoms): 950 to 1,360 s each on 32 vCPUs (Intel Xeon).", "r²SCAN single point at the peak, and a trial of moments, in VASP (6 atoms): 392 s on 32 vCPUs (Intel Xeon).", "r²SCAN phonons and stiffness of the unstrained crystal, in VASP (24 atoms): 3,327 s on 32 vCPUs (AMD EPYC).", "r²SCAN phonons and stiffness of the strained crystal, in VASP, 4 runs (24 atoms): 5,051 to 6,234 s each on 32 vCPUs (AMD EPYC).", "PBEsol relaxation of the crystal, in VASP (6 atoms): 79 s on 32 vCPUs (Intel Xeon).", "PBEsol relaxations along the path, in VASP (6 atoms): 743 s on 32 vCPUs (Intel Xeon).", "RPBE relaxation of the crystal, in VASP (6 atoms): 100 s on 32 vCPUs (AMD EPYC).", "RPBE relaxations along the path, in VASP (6 atoms): 841 s on 32 vCPUs (AMD EPYC)."]}